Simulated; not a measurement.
{"subject": "Segregation of Y to the Σ17 (530)[001] symmetric tilt boundary of Mo (bcc)", "series": ["Guests at the Σ17 (530)[001] symmetric tilt boundary of Mo (bcc), in which the guest changes", "Y at the grain boundaries of Mo (bcc), in which the boundary changes", "Y at the Σ17 (530)[001] symmetric tilt boundary of bcc metals, in which the host changes"], "method": "Plane-wave PAW r²SCAN, at a cutoff of 450 eV, with no spin–orbit coupling, zero-point energy or entropy. The periodic cell has 144 sites and one guest for every 0.87 nm² of the boundary, 9.5 Å from its images. Its size is fixed, and its second boundary, whose atoms are held, is 13.2 Å away. The learned potential PET-MAD proposed forms at the boundary from 22 starts. r²SCAN relaxed 7 of those forms, mostly the likeliest to be lowest. The perfect crystal, in a cell of 128 sites, was searched likewise. The starts had the guest both on sites and in holes, and an atom that it replaces goes to the perfect crystal. A guest beside a vacancy wasn't tried, and a large one may lie lower there. Relaxations ran to 0.015 eV/Å, looser than the program's default, on 4 k-points with a Gaussian smearing of 0.25 eV. Each energy is a single point on 25 k-points, at a smearing of 0.15 eV, with a search for lower electronic states, extrapolated to no smearing. In those the program solves a few k-points and interpolates to the rest, which isn't its default, and the search's trials take a coarser mesh. The other cells' meshes are about as dense. The other methods are such single points on r²SCAN's lowest structures, scaled to their own volume of Mo: PBEsol (300 eV, lengths × 0.9932) and RPBE (300 eV, lengths × 1.008). Neighbours are an element's atoms up to 1.25 times as far as its nearest. A segregation energy is a form's energy less that of the guest's lowest form in the perfect crystal, so a negative one means that the boundary binds it. Whether the guest would dissolve or precipitate isn't tested.", "known_errors": "In our tests on 14 cases in metals, twice the area moved the lowest segregation energy by 0.04 eV on average (6% of the mean size, and at most 0.20 eV), and the change in the work of separation by 0.05 eV on average (5% of the mean size, and at most 0.39 eV). Harder searches on other potentials found a form over 0.05 eV lower, in the bulk or at the boundary, in none of 40 random cases, and on the faces in 1 of 40.", "lab_check": "This sort missed its lab check, of segregation energies in metals. Differences between guests' enthalpies in one metal were off by 0.43 eV, or 139% of their measured size. The median of three of our higher-energy boundaries stood for a polycrystal. Ours is the lowest site's energy at 0 K, while a measurement is made hot, and averages over many sites.", "clean_boundary": {"method": "r²SCAN", "crystal": "bcc", "sigma": 17, "disorientation_deg": 28.07, "energy_J_m2": 2.053, "excess_volume_A": 0.22, "work_of_separation_J_m2": 4.55, "roomiest_hole_radius_A": 2.0, "roomiest_hole_radius_in_the_bulk_A": 1.76, "repeat_in_coincidence_cells": 1, "found_by": "A search of 2,924 trials on interatomic potentials, ranked by the learned PET-MAD, varied the grains' slide, the boundary's number of atoms and its repeat, at the crystal's composition. r²SCAN relaxed the lowest candidates, and this is the lowest of those that ended soundly, or the simplest that ties with it."}, "in_the_perfect_crystal": [{"form": "in place of Mo", "r²SCAN": {"site_without_the_guest": {"neighbours": "14 Mo at a mean 2.91 Å", "Voronoi_volume_A3": 15.6}, "guest_to_neighbours_A": {"Mo": [2.81, 2.81, 2.81, 2.81, 2.81, 2.81, 2.81, 2.81, 3.18, 3.18, 3.18, 3.18, 3.18, 3.18]}, "guest_Voronoi_volume_A3": 16.9, "largest_move_of_the_host_A": 0.08, "guest_Bader_charge_e": 1.23}}], "at_the_boundary": [{"form": "in place of Mo, 0.7 Å from the plane (the roomiest site)", "such_places_per_nm2": 6.91, "r²SCAN": {"site_without_the_guest": {"neighbours": "13 Mo at a mean 2.99 Å", "Voronoi_volume_A3": 17.6}, "guest_to_neighbours_A": {"Mo": [2.79, 2.85, 2.88, 2.92, 2.96, 2.97, 3.2, 3.2, 3.21, 3.22, 3.26, 3.31, 3.37, 3.45]}, "guest_Voronoi_volume_A3": 19.5, "largest_move_of_the_host_A": 0.19, "guest_Bader_charge_e": 1.37, "segregation_energy_eV": -1.41}}, {"form": "in place of Mo, 1.9 Å from the plane", "such_places_per_nm2": 6.91, "r²SCAN": {"site_without_the_guest": {"neighbours": "14 Mo at a mean 2.96 Å", "Voronoi_volume_A3": 16.7}, "guest_off_that_site_A": 0.45, "guest_to_neighbours_A": {"Mo": [2.76, 2.83, 2.9, 2.91, 2.95, 3.0, 3.05, 3.15, 3.21, 3.22, 3.24, 3.28]}, "guest_Voronoi_volume_A3": 19.3, "largest_move_of_the_host_A": 0.4, "guest_Bader_charge_e": 1.36, "segregation_energy_eV": -1.18}}, {"form": "in place of Mo, 3.0 Å from the plane", "such_places_per_nm2": 6.91, "r²SCAN": {"site_without_the_guest": {"neighbours": "14 Mo at a mean 2.93 Å", "Voronoi_volume_A3": 16.2}, "guest_to_neighbours_A": {"Mo": [2.79, 2.83, 2.88, 2.9, 2.97, 2.98, 3.0, 3.04, 3.06, 3.17, 3.21, 3.27, 3.37, 3.37]}, "guest_Voronoi_volume_A3": 18.8, "largest_move_of_the_host_A": 0.55, "guest_Bader_charge_e": 1.35, "segregation_energy_eV": -0.77}}, {"form": "in place of Mo, 2.6 Å from the plane", "such_places_per_nm2": 6.91, "r²SCAN": {"site_without_the_guest": {"neighbours": "12 Mo at a mean 2.85 Å", "Voronoi_volume_A3": 15.5}, "guest_to_neighbours_A": {"Mo": [2.58, 2.73, 2.8, 2.83, 2.87, 2.87, 2.88, 2.93, 3.17, 3.18, 3.19]}, "guest_Voronoi_volume_A3": 17.2, "largest_move_of_the_host_A": 0.24, "guest_Bader_charge_e": 1.19, "segregation_energy_eV": 0.03}}, {"form": "in place of Mo, 0.5 Å from the plane", "such_places_per_nm2": 6.91, "r²SCAN": {"site_without_the_guest": {"neighbours": "8 Mo at a mean 2.73 Å", "Voronoi_volume_A3": 15.9}, "guest_to_neighbours_A": {"Mo": [2.58, 2.61, 2.88, 2.89, 2.89, 2.91, 2.95, 3.0, 3.17, 3.19, 3.22]}, "guest_Voronoi_volume_A3": 17.8, "largest_move_of_the_host_A": 0.29, "guest_Bader_charge_e": 1.17, "segregation_energy_eV": 0.06}}, {"form": "in place of Mo, 1.6 Å from the plane (the tightest site)", "such_places_per_nm2": 6.91, "r²SCAN": {"site_without_the_guest": {"neighbours": "8 Mo at a mean 2.71 Å", "Voronoi_volume_A3": 15.4}, "guest_to_neighbours_A": {"Mo": [2.54, 2.76, 2.76, 2.84, 2.88, 2.89, 2.92, 3.06, 3.14]}, "guest_Voronoi_volume_A3": 17.4, "largest_move_of_the_host_A": 0.33, "guest_Bader_charge_e": 1.19, "segregation_energy_eV": 0.14}}], "lowest_form": {"segregation_energy_eV": {"r²SCAN": -1.41, "PBEsol": -1.26, "RPBE": -1.31}, "agreement": "The methods agree on the sign. In r²SCAN, PBEsol and RPBE the boundary binds the guest. They span 0.15 eV, or 11% of the largest."}, "cohesion": {"method": "The cell is parted at the weakest cut that was found for the clean boundary (others may be as weak) by 13 Å of vacuum, with a dipole correction, and relaxed. The change in the work of separation is the guest's energy on the faces less that in its lowest form at the boundary (Rice and Wang's measure), so a positive one strengthens it and a negative one embrittles it. This is ideal brittle parting, with no plasticity, and it matters only as far as the guest gathers there. r²SCAN relaxed 3 of the potential's forms on the faces.", "lab_check": "This sort passed its lab check, of the sign of a guest's effect on cohesion in metals. Most of those measurements are loose, and the size of the change is unchecked.", "with_the_guest_in_its_lowest_form_on_or_just_under_either_face": {"form": "in place of Mo, 0.6 Å beyond the outermost plane of a face", "r²SCAN": {"site_without_the_guest": {"neighbours": "7 Mo at a mean 2.79 Å"}, "guest_off_that_site_A": 0.72, "guest_to_neighbours_A": {"Mo": [3.02, 3.02, 3.07, 3.07, 3.23, 3.23, 3.27, 3.55]}, "largest_move_of_the_host_A": 0.12, "guest_Bader_charge_e": 1.39, "change_in_work_function_eV": -0.53, "segregation_energy_eV": -3.55}, "change_in_work_of_separation_eV_per_guest": {"r²SCAN": -2.14, "PBEsol": -2.15, "RPBE": -1.96}, "at_this_coverage": {"r²SCAN": {"J_m2": -0.39, "percent_of_the_clean_work": -8.7}}, "agreement": "The methods agree on the sign. In r²SCAN, PBEsol and RPBE it lowers the work of separation of the boundary. They span 0.19 eV, or 9% of the largest."}, "with_the_guest_left_where_that_cut_finds_it": {"form": "in place of Mo, 0.2 Å beyond the outermost plane of a face", "r²SCAN": {"site_without_the_guest": {"neighbours": "10 Mo at a mean 2.84 Å"}, "guest_off_that_site_A": 0.65, "guest_to_neighbours_A": {"Mo": [3.0, 3.01, 3.06, 3.06, 3.19, 3.2, 3.25, 3.25, 3.43, 3.56]}, "largest_move_of_the_host_A": 0.49, "guest_Bader_charge_e": 1.41, "change_in_work_function_eV": -0.34, "segregation_energy_eV": -2.62}, "change_in_work_of_separation_eV_per_guest": {"r²SCAN": -1.21, "PBEsol": -1.21, "RPBE": -1.11}, "at_this_coverage": {"r²SCAN": {"J_m2": -0.22, "percent_of_the_clean_work": -4.9}}, "agreement": "The methods agree on the sign. In r²SCAN, PBEsol and RPBE it lowers the work of this parting, which isn't the easiest. They span 0.10 eV, or 8% of the largest."}}, "structure": {"about": "The lowest form at the boundary, relaxed in r²SCAN, in Å, from the guest outwards. The boundary is normal to z.", "cell": [[9.452, 0.0, 0.0], [4.726, 9.186, 0.0], [0.0, 0.0, 26.369]], "atoms": "Y 0.00 0.00 0.00; Mo 1.12 -2.29 -1.13; Mo -0.93 -2.47 1.09; Mo 1.54 2.44 0.03; Mo -1.27 0.35 2.61; Mo -1.67 2.44 -0.01; Mo 1.33 0.57 -2.59; Mo -2.10 -2.16 -1.06; Mo 3.20 0.10 -0.03; Mo 1.94 0.35 2.54; Mo -1.87 0.56 -2.56; Mo -3.26 0.13 -0.21; Mo 0.30 2.49 2.16; Mo 2.26 -2.27 1.04; Mo -0.26 2.72 -2.10; Mo -0.37 -1.58 -3.14; Mo 0.50 -1.81 3.12; Mo -2.85 2.45 2.14; Mo 2.88 2.71 -2.09; Mo 2.79 -1.58 -3.14; Mo -2.66 -1.82 3.15; Mo -0.48 -4.34 -1.44; Mo -4.03 -2.25 1.06; Mo 0.74 -4.52 1.25; Mo 3.46 2.48 2.14; Mo 0.42 0.86 4.73; Mo -0.34 1.10 -4.74; Mo -3.51 -1.57 -3.13; Mo -4.38 0.33 2.49; Mo 3.64 -1.81 3.12; Mo 4.45 0.54 -2.53; Mo 4.67 2.29 0.00; Mo -2.46 -4.48 1.28; Mo -1.17 3.07 4.20; Mo 1.21 -3.78 -3.69; Mo 1.24 3.28 -4.20; Mo -2.73 0.85 4.73; Mo -1.08 -4.02 3.63; Mo 1.23 -1.05 -5.29; Mo -1.13 -1.31 5.27; Mo 1.99 3.06 4.20; Mo -1.94 -3.78 -3.65; Mo 2.81 1.10 -4.72; Mo -1.92 3.27 -4.20; Mo -1.92 -1.05 -5.28; Mo -5.22 -2.15 -1.08; Mo 2.07 -4.01 3.59; Mo 2.02 -1.30 5.25; Mo -3.62 -4.28 -1.43; Mo -3.49 1.10 -4.72; Mo 3.57 0.85 4.72; Mo -0.35 -3.21 -5.81; Mo 0.45 -3.46 5.78; Mo -4.23 -4.00 3.60; Mo 4.39 3.26 -4.20; Mo -4.29 -1.30 5.25; Mo 6.03 2.74 -2.10; Mo -1.14 1.41 6.86; Mo 1.23 1.65 -6.88; Mo 2.80 -3.21 -5.81; Mo -5.58 -4.45 1.22; Mo -2.70 -3.46 5.79; Mo 2.01 1.41 6.86; Mo 0.44 3.57 6.34; Mo 5.14 3.05 4.19; Mo -5.09 -3.77 -3.66; Mo -1.92 1.65 -6.88; Mo -5.07 -1.05 -5.28; Mo -0.34 3.82 -6.35; Mo -0.35 -0.51 -7.44; Mo 0.44 -0.76 7.42; Mo -3.50 -3.21 -5.80; Mo -2.72 3.57 6.34; Mo 2.81 3.81 -6.35; Mo -2.71 -0.76 7.42; Mo 2.80 -0.50 -7.43; Mo 3.59 3.57 6.34; Mo -6.77 -4.29 -1.44; Mo -3.50 -0.50 -7.43; Mo 3.59 -0.76 7.41; Mo 4.39 1.65 -6.89; Mo 1.23 -2.66 -7.97; Mo -1.13 -2.93 7.94; Mo -1.93 -2.66 -7.97; Mo 2.02 -2.92 7.94; Mo 5.16 1.41 6.87; Mo -5.86 -3.45 5.79; Mo 0.44 1.95 9.03; Mo -0.32 2.18 -9.02; Mo -4.29 -2.92 7.94; Mo -1.14 4.11 8.49; Mo 5.96 3.81 -6.36; Mo -1.11 -0.20 9.55; Mo -2.72 1.94 9.03; Mo 1.25 4.38 -8.49; Mo 2.01 4.11 8.49; Mo 1.17 0.06 -9.62; Mo 2.83 2.18 -9.02; Mo -1.90 4.38 -8.49; Mo 2.04 -0.20 9.55; Mo -5.07 -2.66 -7.97; Mo -1.98 0.06 -9.62; Mo 3.59 1.94 9.03; Mo -3.47 2.17 -9.02; Mo -0.42 -2.14 -10.08; Mo 0.47 -2.41 10.08; Mo -4.26 -0.20 9.55; Mo 4.40 4.38 -8.49; Mo 4.32 0.06 -9.63; Mo 2.73 -2.14 -10.08; Mo -2.68 -2.41 10.08; Mo 5.16 4.11 8.49; Mo -3.57 -2.14 -10.08; Mo -1.20 2.46 11.14; Mo 1.38 2.76 -11.05; Mo -1.78 2.76 -11.05; Mo 1.95 2.46 11.14; Mo 1.33 -4.28 -10.71; Mo -1.20 -4.53 10.68; Mo -1.82 -4.28 -10.71; Mo 1.95 -4.53 10.68; Mo 0.55 0.31 11.77; Mo -5.83 -2.40 10.07; Mo -0.66 0.53 -12.01; Mo -2.61 0.31 11.77; Mo 4.53 2.76 -11.05; Mo 2.50 0.53 -12.01; Mo -0.99 -1.83 12.11; Mo 0.97 -1.68 -12.13; Mo 3.70 0.31 11.77; Mo -4.35 -4.53 10.68; Mo 2.16 -1.83 12.11; Mo -2.18 -1.68 -12.13; Mo 5.10 2.46 11.14; Mo -4.97 -4.28 -10.71; Mo -3.81 0.53 -12.01; Mo -4.14 -1.83 12.11; Mo -5.33 -1.68 -12.13; Mo 0.18 2.92 -13.18; Mo 0.13 -4.07 13.06; Mo -2.97 2.92 -13.18; Mo 3.33 2.92 -13.18; Mo -3.02 -4.07 13.06; Mo -6.17 -4.07 13.06"}, "run_times": ["relaxations with the learned potential PET-MAD, which propose the guest's sites, 3 runs (128 to 144 atoms): 59 to 130 s each on 16 vCPUs (Intel Xeon).", "r²SCAN relaxation, 14 runs (128 to 144 atoms): 177 to 1,959 s each on 8 vCPUs (AMD EPYC, AMD EPYC 9755, Intel Xeon).", "r²SCAN single point, with a search for lower electronic states, in the DFT code, 9 runs (128 to 144 atoms): 340 to 1,396 s each on 16 vCPUs (AMD EPYC, Intel Xeon).", "PBEsol stresses of the perfect crystal, for its lattice, in the DFT code (1 atoms): 5 s on 16 vCPUs (AMD EPYC).", "PBEsol single point, with a search for lower electronic states, in the DFT code, 2 runs (128 atoms): 144 to 220 s each on 16 vCPUs (AMD EPYC, Intel Xeon).", "RPBE stresses of the perfect crystal, for its lattice, in the DFT code (1 atoms): 4 s on 16 vCPUs (AMD EPYC).", "RPBE single point, with a search for lower electronic states, in the DFT code, 2 runs (128 atoms): 100 to 201 s each on 16 vCPUs (AMD EPYC, Intel Xeon).", "PBEsol single point, with a search for lower electronic states, in the DFT code, 3 runs (144 atoms): 24 to 42 s each on one H100.", "PBEsol single point, with a search for lower electronic states, in the DFT code, 2 runs (144 atoms): 24 to 26 s each on one H200.", "RPBE single point, with a search for lower electronic states, in the DFT code, 3 runs (144 atoms): 24 to 39 s each on one H100.", "RPBE single point, with a search for lower electronic states, in the DFT code, 2 runs (144 atoms): 29 to 32 s each on one H200.", "r²SCAN relaxation, in which at least one calculation stopped for want of memory: 581 s on 8 vCPUs (AMD EPYC).", "r²SCAN relaxation (144 atoms): 20 s on one H200.", "r²SCAN relaxation, 5 runs (144 to 145 atoms): 17 to 25 s each on one H100.", "r²SCAN single point, with a search for lower electronic states, in the DFT code (144 atoms): 78 s on one H200.", "r²SCAN single point, with a search for lower electronic states, in the DFT code, 2 runs (144 atoms): 96 to 102 s each on one H100."]}